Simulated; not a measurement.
{"series": "Ordered monolayers: R = octyl; bare β-Ga₂O₃(010), rebuilt into ridges; 1.46 molecules per nm²", "what_changes": "the head", "about": "These values are gathered from the members' own records, and the series may have further members that aren't given here. A pair of members is compared in the methods that have both. The methods disagree on it if two put it in opposite orders, each by more than any stated margin, and it's otherwise too close to tell if one is within that margin. Signs are counted likewise. A percentage is null where the mean size is within the margin. Agreement between methods doesn't show that they're right.", "quantities": [{"quantity": "the energy of the equation, per molecule, in eV", "methods_and_checks": ["Plane-wave PAW DFT in VASP 6.6.1, at 0 K with no vibrations. rev-vdW-DF2 relaxed the structures, and r²SCAN+rVV10, optB88-vdW and BEEF-vdW are single points on those. These calculations missed our marks against measured monolayers, as their changes of work function are off by 69 to 87%, mostly too negative, and their energies are unchecked. A second, harder search of 55 random layers found a packing over 0.1 eV lower for 3 of them, by up to 0.3 eV (16%). It moved their changes of work function, which depend strongly on the packing, by about 0.14 eV (12%) on average, and by up to 1.6 eV."], "members": [{"member": "R–COOH → RCOO* + H*", "note": "One of the face's Ga has moved by 1.3 Å under the layer, and the values include that change of the face.", "rev-vdW-DF2": -2.98, "r²SCAN+rVV10": -3.45, "optB88-vdW": -3.38, "BEEF-vdW": -2.4}, {"member": "R–NH₂ → RNH₂*", "rev-vdW-DF2": -2.43, "r²SCAN+rVV10": -2.74, "optB88-vdW": -2.76, "BEEF-vdW": -1.94}, {"member": "R–OH → RO* + H*", "note": "One of the face's Ga has moved by 1.2 Å under the layer, and the values include that change of the face.", "rev-vdW-DF2": -2.57, "r²SCAN+rVV10": -2.99, "optB88-vdW": -2.91, "BEEF-vdW": -2.03}, {"member": "R–PO(OH)₂ → RPO₃H* + H*", "note": "Protons moved as it relaxed. In each cell the molecules have given 2 to the face, where by the equation they give 1. The values are of the relaxed structure. One of the face's Ga has moved by 1.3 Å under the layer, and the values include that change of the face.", "rev-vdW-DF2": -4.53, "r²SCAN+rVV10": -5.25, "optB88-vdW": -4.98, "BEEF-vdW": -3.78}, {"member": "R–SH → RS* + H*", "rev-vdW-DF2": -2.56, "r²SCAN+rVV10": -2.92, "optB88-vdW": -2.88, "BEEF-vdW": -2.16}, {"member": "R–SO₃H → RSO₃* + H*", "note": "One of the face's Ga has moved by 1.1 Å under the layer, and the values include that change of the face.", "rev-vdW-DF2": -3.61, "r²SCAN+rVV10": -4.21, "optB88-vdW": -4.05, "BEEF-vdW": -2.94}], "agreement": {"margin": 0.1, "all methods": {"on_each_member's_sign": {"agree": 6, "disagree": 0}, "on_each_pair's_order": {"agree": 13, "disagree": 0, "too_close_to_tell": 2}}, "r²SCAN+rVV10 against rev-vdW-DF2": {"on_each_member's_sign": {"agree": 6, "disagree": 0}, "on_each_pair's_order": {"agree": 14, "disagree": 0, "too_close_to_tell": 1}, "mean_difference": -0.48, "mean_absolute_difference_as_percent_of_the_mean_size": 15.4, "mean_absolute_difference_in_changes_between_members_as_percent_of_their_mean_size": 20.1}, "optB88-vdW against rev-vdW-DF2": {"on_each_member's_sign": {"agree": 6, "disagree": 0}, "on_each_pair's_order": {"agree": 14, "disagree": 0, "too_close_to_tell": 1}, "mean_difference": -0.38, "mean_absolute_difference_as_percent_of_the_mean_size": 12.2, "mean_absolute_difference_in_changes_between_members_as_percent_of_their_mean_size": 7.4}, "BEEF-vdW against rev-vdW-DF2": {"on_each_member's_sign": {"agree": 6, "disagree": 0}, "on_each_pair's_order": {"agree": 13, "disagree": 0, "too_close_to_tell": 2}, "mean_difference": 0.572, "mean_absolute_difference_as_percent_of_the_mean_size": 18.4, "mean_absolute_difference_in_changes_between_members_as_percent_of_their_mean_size": 16.6}}}, {"quantity": "the change of work function, in eV", "methods_and_checks": ["Plane-wave PAW DFT in VASP 6.6.1, at 0 K with no vibrations. rev-vdW-DF2 relaxed the structures, and r²SCAN+rVV10, optB88-vdW and BEEF-vdW are single points on those. These calculations missed our marks against measured monolayers, as their changes of work function are off by 69 to 87%, mostly too negative, and their energies are unchecked. A second, harder search of 55 random layers found a packing over 0.1 eV lower for 3 of them, by up to 0.3 eV (16%). It moved their changes of work function, which depend strongly on the packing, by about 0.14 eV (12%) on average, and by up to 1.6 eV."], "members": [{"member": "R–COOH → RCOO* + H*", "note": "One of the face's Ga has moved by 1.3 Å under the layer, and the values include that change of the face."}, {"member": "R–NH₂ → RNH₂*", "rev-vdW-DF2": -1.76, "r²SCAN+rVV10": -1.79, "optB88-vdW": -1.78, "BEEF-vdW": -1.76}, {"member": "R–OH → RO* + H*", "note": "One of the face's Ga has moved by 1.2 Å under the layer, and the values include that change of the face.", "rev-vdW-DF2": -1.28, "r²SCAN+rVV10": -1.32, "optB88-vdW": -1.28, "BEEF-vdW": -1.27}, {"member": "R–PO(OH)₂ → RPO₃H* + H*", "note": "Protons moved as it relaxed. In each cell the molecules have given 2 to the face, where by the equation they give 1. The values are of the relaxed structure. One of the face's Ga has moved by 1.3 Å under the layer, and the values include that change of the face.", "rev-vdW-DF2": -2.01, "r²SCAN+rVV10": -2.06, "optB88-vdW": -2.01, "BEEF-vdW": -1.99}, {"member": "R–SH → RS* + H*"}, {"member": "R–SO₃H → RSO₃* + H*", "note": "One of the face's Ga has moved by 1.1 Å under the layer, and the values include that change of the face.", "rev-vdW-DF2": -1.66, "r²SCAN+rVV10": -1.69, "optB88-vdW": -1.66, "BEEF-vdW": -1.65}]}]}